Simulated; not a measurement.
{"material": "Fm-3m YB₁₂(110) on Fd-3m Ca₂Nb₂O₇(110)", "family": "metals on semiconductors and insulators", "design": {"substrate": "Ca2Nb2O7", "film": "YB12", "fit": 1}, "method": "One abrupt interface between two stoichiometric slabs in vacuum, at 0 K, with the film strained to the substrate. Indices are on the axes of each space group's standard setting. Each crystal was relaxed beforehand in r²SCAN+rVV10 in VASP. The learned potential PET-MAD ranked its faces and endings, and with D3 chose the arrangement, and but for magnetic metals and some other magnets set the film's thinning and inner displacements and each slab's far face, which DFT holds as they are. r²SCAN+rVV10 in our DFT code (PAW, 480 eV, dipole correction) relaxed up to 6 Å on each side of the interface, and the same atoms of each slab alone, for up to three pairs of endings. The values are those of the pair with the highest work of separation less the cost of its two cuts, which is the potential's less what the bare slabs gain in DFT. Band edges are those of the unstrained bulk crystals in HSE06, plus any spin–orbit shift from r²SCAN in VASP, lined up by the atoms' potentials in each slab's middle, and followed to the interface along any field there.", "check_against_measurements": {"summary": "The barriers were compared with published measurements on 249 pairs, whatever face was measured and with a pair's two barriers related by its measured gap, and were 0.45 eV off for electrons and 0.53 for holes (root mean square), with the largest misses on wide gaps. Their differences between two substrates under one metal beat predicting none, though for electrons only narrowly without the gaps of over 5 eV, but those between two metals on one substrate didn't: they were 0.44 eV off against 0.38, though 70% of those measured at 0.2 eV or more had the right sign. The works were compared with those of 62 pairs, mostly from liquid drops on ceramics or glass and then raised by 28% (the median by which the solid metals' calculated surface energies exceed their liquids' measured surface tensions), and were 0.76 J/m² too high on average, most of all on nitrides, SiC and diamond, and their differences were worse than predicting none (1.04 against 0.54 J/m²). The dipole is unchecked. Where two metals' barriers were calculated to differ by 0.65 eV or more, the measured difference was typically a third of that, so a ranking of metals is the calculation's, and may not hold in real contacts. The 25 electron barriers that were calculated at 0.6 eV or less, with 1.5 eV or more for holes, were 0.5 eV too low on average. About a fifth of the library was added after this comparison: most of its magnets, ordered alloys and semimetals, every crystal of over 24 atoms, and those with Pr, Nd or a noble gas. Eleven electron barriers with those metals, seven of them Cr's, were then 0.77 eV off, or 0.43 without Cr on BN, which was 2.2 eV too low. Three more were stopped unfinished.", "properties": {"electron barrier": {"bar": "missed, with an error in a change of substrate of 0.63 eV, against a bar of 0.40 and 1.31 for predicting no change", "least_change_taken_as_resolved": "0.65 eV"}, "hole barrier": {"bar": "missed, with an error in a change of substrate of 0.80 eV, against a bar of 0.40 and 1.71 for predicting no change", "least_change_taken_as_resolved": "0.8 eV"}}, "failed": {"a barrier's change between two metals on one substrate": "an error of 0.44 eV, against a bar of 0.40 and 0.38 for predicting no change", "work of separation": "an error in a change of 1.04 J/m², against a bar of 0.45 and 0.54 for predicting no change"}}, "known_limit": "Against measurements of liquid metals on crystals with a gap, this method's works of separation did worse than predicting no change. They are those of ideal, clean faces, and can be many times the measured ones, above all on diamond, SiC and nitrides. Our DFT code often warns that a k-mesh, which is shifted off Γ, lacks the crystal's symmetry. For 107 bulk crystals with that warning, the HSE06 gaps were within 0.1 eV of VASP's. Its effect on the slabs is untested.", "warnings": ["Nothing tests how far the two crystals would react in time, or whether this interface could be grown. Other faces, endings or oxygen contents can give very different values."], "caution": "Some of these results are doubtful; see the notes after them.", "substrate": {"formula": "Ca2Nb2O7", "space_group": "Fd-3m", "lattice_lengths_A": [10.415, 10.415, 10.415], "face": "(110)", "cells_in_the_ending": 1, "outer_planes_before_relaxing": "O₂, CaNb at 0.4 Å, O₂ at 0.8 Å, Ca₂Nb₂O₆ at 2.3 Å (the cut goes through a plane of O₄, and leaves it partly filled, with O₂)", "on_the_relaxed_bare_face": "each element's outermost atom lies at a depth of 0.0 Å for O, 0.5 Å for Nb and 0.5 Å for Ca", "hse06_gap_eV": 2.93, "r2scan_rvv10_gap_without_spin_orbit_coupling_eV": 2.0, "spin_orbit_coupling_included": true, "bare_ionisation_energy_eV": 6.06, "bare_electron_affinity_eV": 3.14}, "film": {"formula": "YB12", "space_group": "Fm-3m", "lattice_lengths_A": [7.488, 7.488, 7.488], "face": "(110)", "cells_in_the_ending": 1, "outer_planes_before_relaxing": "YB₂, B₅ at 0.9 Å, B₅ at 1.8 Å, YB₂ at 2.6 Å", "on_the_relaxed_bare_face": "each element's outermost atom lies at a depth of 0.0 Å for Y and 0.1 Å for B", "note": "The lattice lengths are the unstrained crystal's, and the bare levels the strained film's.", "bare_work_function_eV": 3.25}, "fit": "2 cells of YB₁₂(110) on 1 of Ca₂Nb₂O₇(110), with [001] along [1-10], in 76.7 Å² and 214 atoms; the film is strained by −1.7% and −1.7% in the plane and +0.4% along its normal", "values": {"electron_barrier_eV": 0.42, "hole_barrier_eV": 2.51, "work_of_separation_J_per_m2": 1.38, "shortest_distance_across_A": 1.45, "interface_dipole_eV": -0.31}, "standard_errors": {}, "definitions": {"electron_barrier_eV": "The substrate's conduction edge less the Fermi level.", "hole_barrier_eV": "The Fermi level less the substrate's valence edge.", "work_of_separation_J_per_m2": "The energy to part the interface into two relaxed slabs, with the film still strained.", "shortest_distance_across_A": "The shortest distance between an atom of the substrate and one of the film.", "interface_dipole_eV": "How far joining raises the film's levels against the substrate's, from where a common vacuum level puts them."}, "search": ["the learned potential PET-MAD, with D3's dispersion, relaxed 30 placings of 3 pairs of endings, and has a work of separation of 1.60 J/m² for this one", "Ca₂Nb₂O₇ ends, before relaxing and in one cell of its face, in O₂, CaNb at 0.4 Å, O₂ at 0.8 Å, Ca₂Nb₂O₆ at 2.3 Å (the cut goes through a plane of O₄, and leaves it partly filled, with O₂)", "YB₁₂ ends, before relaxing and in one cell of its face, in YB₂, B₅ at 0.9 Å, B₅ at 1.8 Å, YB₂ at 2.6 Å"], "other_endings": ["in the same DFT with YB₁₂ ending in B₅, B₅ at 0.9 Å, YB₂ at 1.8 Å, B₅ at 2.7 Å, which ranks 0.11 J/m² behind: electron barrier 0.87 eV, hole barrier 2.06 eV, dipole +1.53 eV and work of separation 1.25 J/m², with a bare work function of 5.54 eV for YB₁₂ and B–O nearest across (its joined cell's furthest atom, of Ca, moved 0.62 Å)", "in the same DFT with YB₁₂ ending in B₂, B₃ at 0.9 Å, YB₂ at 1.8 Å, B₅ at 2.6 Å (the cut goes through a plane of B₅, and leaves it partly filled, with B₂), which ranks 0.51 J/m² behind: electron barrier 0.32 eV, hole barrier 2.61 eV, dipole +1.11 eV and work of separation 1.08 J/m², with a bare work function of 4.56 eV for YB₁₂ and B–O nearest across (its joined cell's furthest atom, of B, moved 2.19 Å; less sure, for a rearranged joined cell and a rearranged bare slab)"], "bonding": "shortest distance across 1.45 Å (B–O, the film's atom first); contacts within 1.17 times their covalent radii and 0.7 Å of both atoms' shortest: B–O 2.6 per nm² at 1.45–1.47 Å, Y–O 2.6 per nm² at 2.16–2.28 Å, B–Nb 1.3 per nm² at 2.81 Å", "structure": {"cell_A": [[7.365, 0.0, 0.0], [0.0, 10.415, 0.0], [0.0, 0.0, 43.2]], "symbols": "O O Ca Nb O O Ca Ca Nb Nb O O O O O O O O O O Ca Ca Nb Nb O O O O Ca Ca Nb Nb O O O O O O O O O O Ca Ca Nb Nb O O O O Ca Ca Nb Nb O O O O O O O O O O Ca Ca Nb Nb O O O O Ca Ca Nb Nb O O O O O O O O O O Ca Ca Nb Nb O O O O Ca Ca Nb Nb O O O O O O O O Ca Nb O O B B B B B B B B B B Y B B B B B B B B B B B B Y B B B B B B B B B B B B Y B B B B B B B B B B B B Y B B B B B B B B B B B B Y B B B B B B B B B B B B Y B B B B B B B B B B B B Y B B B B B B B B B B B B Y B B", "substrate_atoms": 110, "positions_from_the_learned_potential_A": [[5.86, 2.87, 6.53], [1.49, 2.87, 6.53], [3.67, 4.01, 7.08], [7.36, 3.79, 7.03], [1.39, 5.42, 7.3], [5.99, 5.42, 7.3], [1.87, 1.32, 8.74], [5.48, 1.32, 8.74], [1.74, 6.42, 8.85], [5.61, 6.42, 8.85], [3.68, 2.78, 8.81], [7.36, 0.31, 9.0], [0.0, 7.29, 8.76], [3.68, 6.15, 8.48], [0.0, 3.28, 8.84], [3.68, 10.12, 8.8], [1.47, 5.23, 10.24], [2.25, 7.93, 10.01], [5.12, 7.93, 10.01], [5.89, 5.23, 10.24], [0.0, 9.17, 10.55], [3.68, 3.81, 10.77], [7.36, 3.81, 10.73], [3.68, 9.24, 10.39], [5.9, 2.68, 11.04], [5.1, 0.07, 11.07], [2.26, 0.07, 11.06], [1.46, 2.67, 11.04], [5.52, 6.51, 12.47], [1.84, 6.51, 12.47], [5.52, 1.3, 12.47], [1.84, 1.3, 12.47], [0.0, 7.81, 12.47], [3.68, 5.21, 12.47], [3.68, 2.01, 12.47], [0.0, 0.6, 12.47], [3.68, 8.41, 12.47], [0.0, 4.61, 12.47], [5.1, 0.0, 13.89], [5.94, 2.6, 13.89], [1.42, 2.6, 13.89], [2.26, 0.0, 13.89], [3.68, 3.91, 14.31], [0.0, 9.11, 14.31], [3.68, 9.11, 14.31], [0.0, 3.91, 14.31], [2.26, 7.81, 14.73], [1.42, 5.21, 14.73], [5.94, 5.21, 14.73], [5.1, 7.81, 14.73], [1.84, 1.3, 16.15], [5.52, 1.3, 16.15], [1.84, 6.51, 16.15], [5.52, 6.51, 16.15], [3.68, 2.6, 16.15], [0.0, 0.0, 16.15], [0.0, 7.22, 16.15], [3.68, 5.8, 16.15], [0.0, 3.2, 16.15], [3.68, 9.82, 16.15], [1.42, 5.21, 17.57], [2.26, 7.81, 17.57], [5.1, 7.81, 17.57], [5.94, 5.21, 17.57], [0.0, 9.11, 17.99], [3.68, 3.91, 17.99], [0.0, 3.91, 17.99], [3.68, 9.11, 17.99], [5.94, 2.6, 18.42], [5.1, 0.0, 18.42], [2.26, 0.0, 18.42], [1.42, 2.6, 18.42], [5.48, 6.62, 19.7], [1.85, 6.6, 19.7], [5.58, 1.24, 19.77], [1.91, 1.28, 19.77], [7.36, 7.87, 19.89], [3.67, 5.29, 19.74], [3.69, 2.05, 19.82], [0.02, 0.64, 19.82], [3.68, 8.48, 19.86], [0.03, 4.69, 19.87], [5.1, 0.05, 21.22], [5.95, 2.66, 21.22], [1.43, 2.64, 21.26], [2.25, 0.04, 21.25], [3.67, 3.85, 21.41], [0.01, 9.18, 21.78], [3.67, 9.31, 21.92], [0.01, 3.82, 21.6], [2.27, 7.94, 22.42], [1.62, 5.25, 22.09], [5.73, 5.27, 21.94], [5.12, 7.93, 22.33], [1.89, 1.34, 23.41], [5.5, 1.43, 23.28], [1.79, 6.42, 23.48], [5.58, 6.41, 23.33], [3.68, 2.83, 23.33], [7.36, 0.33, 23.23], [7.35, 7.16, 23.59], [3.72, 6.23, 23.99], [7.26, 3.66, 23.48], [3.74, 10.17, 23.52], [1.48, 5.38, 25.17], [5.92, 5.46, 25.1], [3.66, 3.96, 25.12], [7.19, 3.82, 25.49], [5.71, 2.58, 25.43], [1.46, 2.64, 25.26], [5.23, 4.37, 36.51], [0.69, 5.62, 36.67], [3.06, 1.92, 36.49], [2.41, 5.62, 36.67], [0.02, 1.91, 36.48], [6.69, 4.83, 35.93], [4.21, 3.02, 36.04], [3.77, 4.83, 35.92], [6.24, 3.02, 36.04], [1.55, 1.57, 35.73], [1.55, 3.95, 34.9], [5.23, 5.6, 35.16], [5.23, 2.08, 35.0], [1.55, 1.47, 34.01], [4.04, 3.04, 34.09], [6.53, 4.8, 34.11], [6.41, 3.04, 34.09], [3.93, 4.8, 34.1], [2.86, 2.23, 33.18], [0.32, 5.67, 33.22], [0.24, 2.23, 33.18], [2.77, 5.67, 33.21], [5.23, 4.01, 33.21], [5.23, 1.34, 32.33], [1.55, 3.1, 32.33], [1.55, 4.78, 32.32], [5.23, 4.0, 31.48], [0.27, 5.7, 31.45], [2.85, 2.25, 31.42], [2.83, 5.69, 31.44], [0.24, 2.25, 31.42], [6.42, 4.89, 30.55], [4.05, 3.08, 30.54], [4.03, 4.89, 30.54], [6.41, 3.08, 30.55], [1.55, 1.41, 30.6], [1.55, 3.97, 29.74], [5.23, 5.7, 29.41], [5.23, 2.22, 29.52], [1.55, 1.43, 28.93], [3.92, 3.11, 28.68], [6.63, 4.87, 28.73], [6.54, 3.11, 28.72], [3.83, 4.87, 28.68], [2.61, 2.3, 27.83], [0.54, 5.7, 27.88], [0.46, 2.3, 27.87], [2.52, 5.68, 27.85], [5.24, 4.18, 28.04], [5.26, 1.29, 27.12], [1.6, 3.1, 26.61], [1.55, 4.92, 26.57], [5.23, 9.58, 36.51], [0.69, 0.42, 36.67], [3.06, 7.12, 36.49], [2.41, 0.41, 36.67], [0.02, 7.12, 36.48], [6.69, 10.04, 35.93], [4.21, 8.23, 36.04], [3.77, 10.03, 35.92], [6.24, 8.23, 36.04], [1.55, 6.78, 35.73], [1.55, 9.15, 34.9], [5.23, 0.39, 35.16], [5.23, 7.29, 35.0], [1.55, 6.68, 34.01], [4.04, 8.25, 34.09], [6.53, 10.01, 34.11], [6.41, 8.25, 34.09], [3.93, 10.01, 34.1], [2.86, 7.43, 33.18], [0.32, 0.46, 33.22], [0.24, 7.43, 33.18], [2.77, 0.46, 33.21], [5.23, 9.22, 33.21], [5.23, 6.55, 32.33], [1.55, 8.31, 32.33], [1.55, 9.99, 32.32], [5.23, 9.21, 31.48], [0.29, 0.48, 31.44], [2.85, 7.45, 31.43], [2.8, 0.48, 31.44], [0.24, 7.45, 31.43], [6.47, 10.07, 30.55], [4.05, 8.27, 30.55], [3.99, 10.07, 30.55], [6.41, 8.27, 30.56], [1.55, 6.59, 30.62], [1.55, 9.19, 29.72], [5.23, 0.5, 29.56], [5.23, 7.48, 29.42], [1.56, 6.56, 28.96], [3.83, 8.3, 28.71], [6.58, 10.07, 28.73], [6.63, 8.31, 28.73], [3.87, 10.06, 28.72], [2.55, 7.46, 27.84], [0.47, 0.54, 27.85], [0.53, 7.46, 27.88], [2.61, 0.53, 27.85], [5.23, 9.07, 28.12], [5.41, 6.57, 27.01], [1.54, 8.42, 26.89], [1.53, 10.0, 26.91]], "relaxed_positions_A": [[5.86, 2.87, 6.53], [1.49, 2.87, 6.53], [3.67, 4.01, 7.08], [7.36, 3.79, 7.03], [1.39, 5.42, 7.3], [5.99, 5.42, 7.3], [1.87, 1.32, 8.74], [5.48, 1.32, 8.74], [1.74, 6.42, 8.85], [5.61, 6.42, 8.85], [3.68, 2.78, 8.81], [7.36, 0.31, 9.0], [0.0, 7.29, 8.76], [3.68, 6.15, 8.48], [0.0, 3.28, 8.84], [3.68, 10.12, 8.8], [1.47, 5.23, 10.24], [2.25, 7.93, 10.01], [5.12, 7.93, 10.01], [5.89, 5.23, 10.24], [0.0, 9.17, 10.55], [3.68, 3.81, 10.77], [7.36, 3.81, 10.73], [3.68, 9.24, 10.39], [5.9, 2.68, 11.04], [5.1, 0.07, 11.07], [2.26, 0.07, 11.06], [1.46, 2.67, 11.04], [5.52, 6.51, 12.47], [1.84, 6.51, 12.47], [5.52, 1.3, 12.47], [1.84, 1.3, 12.47], [0.0, 7.81, 12.47], [3.68, 5.21, 12.47], [3.68, 2.01, 12.47], [0.0, 0.6, 12.47], [3.68, 8.41, 12.47], [0.0, 4.61, 12.47], [5.1, 0.0, 13.89], [5.94, 2.6, 13.89], [1.42, 2.6, 13.89], [2.26, 0.0, 13.89], [3.68, 3.91, 14.31], [0.0, 9.11, 14.31], [3.68, 9.11, 14.31], [0.0, 3.91, 14.31], [2.26, 7.81, 14.73], [1.42, 5.21, 14.73], [5.94, 5.21, 14.73], [5.1, 7.81, 14.73], [1.84, 1.3, 16.15], [5.52, 1.3, 16.15], [1.84, 6.51, 16.15], [5.52, 6.51, 16.15], [3.68, 2.6, 16.15], [0.0, 0.0, 16.15], [0.0, 7.22, 16.15], [3.68, 5.8, 16.15], [0.0, 3.2, 16.15], [3.68, 9.82, 16.15], [1.42, 5.21, 17.57], [2.26, 7.81, 17.57], [5.1, 7.81, 17.57], [5.94, 5.21, 17.57], [0.0, 9.11, 17.99], [3.68, 3.91, 17.99], [0.0, 3.91, 17.99], [3.68, 9.11, 17.99], [5.94, 2.6, 18.42], [5.1, 0.0, 18.42], [2.26, 0.0, 18.42], [1.42, 2.6, 18.42], [5.48, 6.62, 19.74], [1.85, 6.6, 19.75], [5.57, 1.23, 19.8], [1.91, 1.27, 19.8], [7.36, 7.86, 19.87], [3.66, 5.29, 19.74], [3.69, 2.04, 19.81], [0.02, 0.62, 19.8], [3.67, 8.47, 19.84], [0.04, 4.68, 19.84], [5.11, 0.03, 21.22], [5.95, 2.65, 21.22], [1.44, 2.64, 21.25], [2.24, 0.02, 21.24], [3.67, 3.85, 21.43], [0.01, 9.15, 21.8], [3.66, 9.27, 21.95], [0.02, 3.81, 21.63], [2.27, 7.92, 22.41], [1.57, 5.25, 22.11], [5.77, 5.25, 21.92], [5.11, 7.93, 22.29], [1.89, 1.34, 23.47], [5.51, 1.43, 23.3], [1.78, 6.41, 23.51], [5.59, 6.4, 23.32], [3.68, 2.83, 23.34], [7.36, 0.34, 23.23], [7.35, 7.19, 23.56], [3.72, 6.19, 23.92], [7.26, 3.59, 23.47], [3.73, 10.16, 23.51], [1.48, 5.42, 25.2], [5.94, 5.46, 25.05], [3.71, 3.95, 25.16], [7.2, 3.78, 25.51], [5.71, 2.57, 25.4], [1.51, 2.71, 25.28], [5.3, 4.41, 36.56], [0.76, 5.66, 36.72], [3.13, 1.95, 36.54], [2.47, 5.66, 36.72], [0.09, 1.95, 36.53], [6.76, 4.87, 35.98], [4.28, 3.06, 36.09], [3.84, 4.86, 35.97], [6.31, 3.06, 36.09], [1.61, 1.61, 35.78], [1.62, 3.98, 34.95], [5.3, 5.63, 35.21], [5.3, 2.12, 35.05], [1.61, 1.51, 34.06], [4.11, 3.07, 34.14], [6.6, 4.83, 34.16], [6.48, 3.07, 34.14], [4.0, 4.84, 34.15], [2.93, 2.26, 33.23], [0.39, 5.71, 33.27], [0.31, 2.26, 33.23], [2.84, 5.71, 33.26], [5.3, 4.05, 33.26], [5.3, 1.38, 32.38], [1.62, 3.14, 32.38], [1.61, 4.82, 32.37], [5.29, 4.06, 31.51], [0.35, 5.73, 31.49], [2.92, 2.29, 31.46], [2.88, 5.72, 31.48], [0.31, 2.29, 31.46], [6.5, 4.93, 30.6], [4.12, 3.12, 30.56], [4.08, 4.92, 30.57], [6.47, 3.12, 30.57], [1.62, 1.47, 30.6], [1.63, 4.0, 29.76], [5.3, 5.73, 29.41], [5.29, 2.22, 29.57], [1.62, 1.53, 28.91], [4.06, 3.13, 28.69], [6.72, 4.88, 28.82], [6.54, 3.13, 28.72], [3.89, 4.89, 28.73], [2.78, 2.35, 27.83], [0.62, 5.72, 27.95], [0.42, 2.34, 27.85], [2.58, 5.69, 27.89], [5.32, 4.3, 28.01], [5.34, 1.27, 27.09], [1.63, 3.12, 26.67], [1.56, 4.99, 26.61], [5.3, 9.62, 36.56], [0.76, 0.45, 36.72], [3.13, 7.16, 36.54], [2.47, 0.45, 36.72], [0.09, 7.15, 36.53], [6.76, 10.08, 35.98], [4.28, 8.26, 36.09], [3.84, 10.07, 35.97], [6.31, 8.27, 36.09], [1.61, 6.82, 35.78], [1.62, 9.19, 34.95], [5.3, 0.42, 35.21], [5.3, 7.32, 35.05], [1.61, 6.71, 34.06], [4.11, 8.28, 34.14], [6.6, 10.04, 34.16], [6.48, 8.28, 34.14], [4.0, 10.04, 34.15], [2.93, 7.47, 33.23], [0.39, 0.5, 33.27], [0.31, 7.47, 33.23], [2.84, 0.5, 33.26], [5.3, 9.26, 33.26], [5.3, 6.58, 32.38], [1.62, 8.35, 32.38], [1.61, 10.03, 32.37], [5.3, 9.26, 31.5], [0.38, 0.51, 31.46], [2.94, 7.49, 31.48], [2.85, 0.51, 31.46], [0.3, 7.49, 31.48], [6.54, 10.09, 30.58], [4.16, 8.28, 30.58], [4.05, 10.09, 30.57], [6.43, 8.28, 30.6], [1.62, 6.67, 30.67], [1.62, 9.24, 29.69], [5.3, 0.52, 29.6], [5.3, 7.48, 29.41], [1.64, 6.61, 29.01], [3.91, 8.35, 28.72], [6.63, 10.09, 28.76], [6.69, 8.37, 28.77], [3.97, 10.09, 28.74], [2.62, 7.48, 27.9], [0.53, 0.59, 27.89], [0.61, 7.49, 27.95], [2.71, 0.59, 27.87], [5.31, 9.11, 28.01], [5.54, 6.61, 26.98], [1.6, 8.48, 26.91], [1.6, 10.06, 26.92]], "largest_force_eV_per_A": 0.055}, "notes_on_the_results": {"warnings": ["Ca₂Nb₂O₇'s bare levels, and so the dipole, are those of its partly filled plane, and may be far from a real surface's. So may the line-up, where the crystals hardly bond."]}, "run_times": ["structure search with the learned potential PET-MAD and D3 (214 atoms): 696 s on 16 vCPUs (AMD EPYC).", "r²SCAN+rVV10 potentials and edges of a bulk crystal in our DFT code (22 atoms): 12 s on 16 vCPUs (AMD EPYC).", "HSE06 band edges of a bulk crystal in our DFT code (22 atoms): 11 s on 60 vCPUs (AMD EPYC).", "r²SCAN+rVV10 relaxation of a slab in our DFT code, 7 runs (104 to 214 atoms): 53 to 915 s each on 16 vCPUs (AMD EPYC, Intel Xeon).", "r²SCAN+rVV10 single point of a slab in our DFT code, 7 runs (104 to 214 atoms): 44 to 641 s each on 16 vCPUs (Intel Xeon)."]}